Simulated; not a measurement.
{"formula": "EuAl2Te4", "space_group": "P4/nbm", "property": "orbital make-up of the electronic states", "method": {"name": "r²SCAN+rVV10, with Löwdin's projections of the states", "program": "our DFT code", "known_error": "In our tests on 61 crystals, our DFT code and VASP agreed within 0.05 eV on a centre and 1 point on a share nine times in ten, but another choice of orbitals often changes a share by 10 to 60% of itself, and typically moves a centre by 0.1 eV, or by 0.3 for an early metal's d and 0.7 for a metal's p."}, "notes": ["Our DFT code projects the states on free atoms' orbitals, made orthogonal by Löwdin's method, and our own script averages over energy, so counts and shares are approximate.", "A shell's centre is the mean energy of the middle 80% of its filled states, over all its element's atoms, and its marks are the means around their 10% and 90% points. Its count includes its share of the bonds, so a formally empty shell has one too.", "Energies are from the valence-band top, and states are counted down to −12 eV, or −17 for Eu 5d, Al 3p, Te 5s and Te 5p. A shell may have gaps between its marks, so its centre is a mean and needn't be a level. Weight in a distant band can pull a mark far out, and the centre too.", "The shares of the highest filled and the lowest empty state are means over any states that are degenerate with them. Those within 0.3 eV can differ, since a flatter band nearby can outweigh that state.", "The d shell of Eu is wide enough to take in part of the neighbours' states, so its weight in the filled states can be too high.", "These states are calculated without spin–orbit coupling, which would split Eu 4f and Te 5p, and could mix or swap the make-up of the band edges.", "The remaining notes are on the crystal's structure and ground state.", "r²SCAN can make the volume of a compound of divalent Eu 5% too small.", "r²SCAN puts europium's filled 4f states too high, so the real gap may be much wider than r²SCAN's.", "The ground state's two gaps alone don't show whether spin–orbit coupling has inverted the bands.", "With spin–orbit coupling a gap in r²SCAN+rVV10 is usually too narrow, unless the bands are inverted, so it needn't be nearer the real one than the gap without.", "r²SCAN+rVV10 can choose the wrong magnetic order, or give one to a crystal that really has none."], "caution": "Some of these results are doubtful; see the notes after them.", "structure": {"origin_choice": 2, "cell": {"a": 8.188, "c": 6.713}, "sites": [["Eu", "2a", 0.25, 0.25, 0], ["Al", "2c", 0.75, 0.25, 0], ["Al", "2d", 0.75, 0.25, 0.5], ["Te", "8m", 0.0748, 0.9252, 0.2488]], "relaxed_in": "r²SCAN+rVV10", "starting_structure": "a guess, made by putting other elements into another crystal's structure, and relaxing or resizing it with learned potentials"}, "values": {"filled_shells": {"Eu 5d": {"electrons_per_atom": 1.3, "centre_eV": null, "lower_mark_eV": null, "upper_mark_eV": -2.1}, "Eu 4f": {"electrons_per_atom": 7.0, "centre_eV": -0.08, "lower_mark_eV": -0.1, "upper_mark_eV": 0.0}, "Al 3p": {"electrons_per_atom": 1.8, "centre_eV": null, "lower_mark_eV": null, "upper_mark_eV": -2.6}, "Te 5s": {"electrons_per_atom": 1.7, "centre_eV": -11.86, "lower_mark_eV": -12.8, "upper_mark_eV": -7.8}, "Te 5p": {"electrons_per_atom": 4.4, "centre_eV": -3.32, "lower_mark_eV": -5.8, "upper_mark_eV": -2.0}}, "shares_within_0.3_eV_of_the_valence_band_top_percent": {"Eu 4f": 98, "Te 5p": 1}, "shares_within_0.3_eV_of_the_conduction_band_bottom_percent": {"Te 5p": 21, "Eu 5d": 20, "Al 3p": 3, "Te 5s": 3, "Eu 4f": 1, "the rest": 52}, "shares_of_the_highest_filled_state_percent": {"Eu 4f": 94, "Te 5p": 6}, "shares_of_the_lowest_empty_state_percent": {"Te 5p": 21, "Eu 5d": 19, "Te 5s": 1, "the rest": 59}, "other_spins_edge_below_the_valence_band_top_eV": 1.39, "other_spins_edge_above_the_conduction_band_bottom_eV": 0.13, "top_and_bottom_have_opposite_spins": false}, "ground_state": {"method": "r²SCAN+rVV10", "program": "our DFT code", "energy_above_hull_meV_per_atom": 0, "magnetic_order": "ferromagnetic", "kind_of_order_is_decided_in_this_method": false}, "notes_on_the_results": {"notes": ["Part of Eu 5d lies far down, among the s bands, which pull its lower mark down to −12.0 eV, and can pull its centre too, which comes out at −4.43 eV, so neither is given as a value.", "Part of Al 3p lies far down, among the s bands, which pull its lower mark down to −12.2 eV, and can pull its centre too, which comes out at −6.07 eV, so neither is given as a value.", "The rest of the states lies in shells that aren't named, such as most elements' outer s, or in no orbital, as between the atoms. At the conduction-band bottom it is so large that the named shells are a poor description. Most metals' empty p shells aren't projected on, so their neighbours' counts and shares take in part of that weight.", "The remaining notes are on the crystal's structure and ground state.", "The magnetic order is undecided, since the lowest states are too close to rank with confidence.", "The gap depends on the order: in r²SCAN+rVV10 and on the same k-points, another state, with opposed spins and no net moment, has a gap that is 0.06 eV wider."]}, "run_times": {"this_property": ["Our DFT code, r²SCAN+rVV10 single point with density of states (14 atoms, 80 k-points, 441-point k-mesh for the density of states, spin-polarised): 89 s on 16 vCPUs (Intel Xeon)."]}}